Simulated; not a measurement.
{"series": "Local modes of Al_Zn–O_i in crystalline InGaZnO₄, with Ga and Zn ordered in rows, by charge", "what_changes": "the charge", "about": "These values are gathered from the members' own records, and the series may have further members that aren't given here. A pair of members is compared in the methods that have both. The methods disagree on it if two put it in opposite orders, each by more than any stated margin, and it's otherwise too close to tell if one is within that margin. Signs are counted likewise. A percentage is null where the mean size is within the margin. Agreement between methods doesn't show that they're right.", "quantities": [{"quantity": "the harmonic wavenumber of the highest local vibrational mode of the defect's light atoms and their neighbours, in cm⁻¹", "methods_and_checks": ["Plane-wave PAW DFT in VASP, by finite displacements, in cells of 64 to 224 sites. Each method relaxes the defect itself, on one fixed lattice. A mode counts as local only outside the host's phonon bands, so a defect with none may still vibrate faster than one whose mode lies in a gap between them. Another method's value is for the mode that is highest in r²SCAN, though it may not be that method's own highest. It's r²SCAN's value times their ratio, which may be from a smaller cell or fewer k-points. A small v is a vacancy. For modes of heavier atoms, r²SCAN passed a check against 45 measured lines in semiconductors, with none in an oxide. It found no mode for one. Its harmonic values of the rest were 2.0% off on average and 9% at worst, and its changes between defects in one host were 8% off, with the right sign in 269 of the 270 that were over 3%. HSE06 was about 2% off, and PBEsol and RPBE 3 to 4% too low."], "members": [{"member": "-1", "note": "In r²SCAN it lies 35% above the host's phonon bands. The light atom with the largest share is O (64%), which is nearest to Al at 1.77 Å and Ga at 1.79 Å.", "r²SCAN": 945.0, "HSE06": 942.0, "PBEsol": 916.0, "RPBE": 919.0}, {"member": "+1", "note": "In r²SCAN it lies 37% above the host's phonon bands. The light atom with the largest share is O (52%), which is nearest to O at 1.45 Å and Ga at 1.87 Å.", "r²SCAN": 952.0, "HSE06": 1074.0, "PBEsol": 922.0, "RPBE": 910.0}], "agreement": {"margin": 10.0, "all methods": {"on_each_member's_sign": {"agree": 2, "disagree": 0}, "on_each_pair's_order": {"agree": 0, "disagree": 0, "too_close_to_tell": 1}}, "HSE06 against r²SCAN": {"on_each_member's_sign": {"agree": 2, "disagree": 0}, "on_each_pair's_order": {"agree": 0, "disagree": 0, "too_close_to_tell": 1}, "mean_difference": 59.5, "mean_absolute_difference_as_percent_of_the_mean_size": 6.6, "mean_absolute_difference_in_changes_between_members_as_percent_of_their_mean_size": null}, "PBEsol against r²SCAN": {"on_each_member's_sign": {"agree": 2, "disagree": 0}, "on_each_pair's_order": {"agree": 0, "disagree": 0, "too_close_to_tell": 1}, "mean_difference": -29.5, "mean_absolute_difference_as_percent_of_the_mean_size": 3.1, "mean_absolute_difference_in_changes_between_members_as_percent_of_their_mean_size": null}, "RPBE against r²SCAN": {"on_each_member's_sign": {"agree": 2, "disagree": 0}, "on_each_pair's_order": {"agree": 0, "disagree": 0, "too_close_to_tell": 1}, "mean_difference": -34.0, "mean_absolute_difference_as_percent_of_the_mean_size": 3.6, "mean_absolute_difference_in_changes_between_members_as_percent_of_their_mean_size": null}}}]}